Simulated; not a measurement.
{"formula": "Ag4MnGe2S7", "space_group": "Cc", "property": "surface energy and band edges", "of": {"face": "(0 0 1)", "terminations": ["Ag, with S at 0.22 Å beneath it as cut", "Ag, with S at 0.14 Å, MnS at 0.93 Å, S at 1.28 Å, Ge at 1.79 Å, S at 2.11 Å, Ge at 2.36 Å and AgS at 2.84 Å beneath it as cut"]}, "method": {"name": "r²SCAN on a slab", "program": "dft"}, "notes": ["The cut breaks 10.1 Ag–S (2.50 to 2.66 Å) and 1.7 Mn–S (2.43 Å) bonds per nm², for the two new faces together.", "The slab's two sides differ, so its energy and stress are their means, and any pair of numbers is in the order of the terminations.", "The slab is bare and stoichiometric. A learned potential (PET-OMat) chose its cut.", "The remaining notes are on the crystal's structure and ground state.", "r²SCAN can choose the wrong magnetic order, or give one to a crystal that really has none."], "caution": "Some of these results are doubtful; see the notes after them.", "values": {"mean_surface_energy_J_per_m2": null, "ionisation_energy_eV": null, "electron_affinity_eV": null}, "structure": {"cell": {"a": 17.499, "b": 6.776, "c": 10.463, "beta": 93.29}, "sites": [["Ag", "4a", 0, 0.1222, 0], ["Ag", "4a", 0.0596, 0.3164, 0.3444], ["Ag", "4a", 0.2143, 0.3017, 0.0687], ["Ag", "4a", 0.2771, 0.1676, 0.4489], ["Mn", "4a", 0.4307, 0.1805, 0.1574], ["Ge", "4a", 0.1408, 0.1731, 0.7396], ["Ge", "4a", 0.3533, 0.3265, 0.7943], ["S", "4a", 0.0495, 0.2073, 0.582], ["S", "4a", 0.1042, 0.3332, 0.9072], ["S", "4a", 0.1745, 0.135, 0.2705], ["S", "4a", 0.245, 0.3348, 0.6575], ["S", "4a", 0.3353, 0.1785, 0.9788], ["S", "4a", 0.3846, 0.3615, 0.3368], ["S", "4a", 0.4443, 0.1753, 0.6916]], "relaxed_in": "r²SCAN", "starting_structure": "a guess, made by putting other elements into another crystal's structure, and relaxing or resizing it with learned potentials", "slab": {"atoms": 112, "thickness_A": 20.9, "surface_cell": {"a": 9.38, "b": 13.41, "gamma": 109.6}}}, "ground_state": {"method": "r²SCAN", "program": "dft", "energy_above_hull_meV_per_atom": 1, "magnetic_order": "antiferromagnetic"}, "notes_on_the_results": {"notes": ["As cut, the slab has an electric field inside, from a polar cut or from charge that passes between its sides, and it wasn't relaxed. Another termination of this face needn't have one. Such a field tilts a slab's levels, and makes its energy depend on its thickness. So its figures are unreliable, and none is given as a value.", "The remaining notes are on the crystal's structure and ground state.", "Without a U, the gap in r²SCAN of a compound with moments on an open d shell can be several times too narrow."], "on_the_method": {"known_error": "None applies, since it gives no value."}}, "run_times": {"this_property": ["The learned potential PET-OMat, first guess at the structure, which DFT may not use (56 atoms): 11 s on 4 vCPUs (AMD EPYC).", "The learned potential PET-OMat, screening and relaxations of candidate slabs, 8 runs: from 8 s (at most 96 atoms) to 12 min (at most 173 atoms, 12 faces) on 16 vCPUs (AMD EPYC), summing to 23 min.", "r²SCAN single point, 25 runs (spin-polarised): from 36 s (56 atoms, 12 k-points) to 13 min (56 atoms, 160 k-points) on 16 vCPUs, summing to 1.9 h.", "r²SCAN single point, 8 runs (spin-polarised): from 12 min (168 atoms, 16 k-points, cell with vacuum) to 54 min (168 atoms, 24 k-points, cell with vacuum) on 32 vCPUs, summing to 3.4 h.", "r²SCAN relaxation in a fixed cell, 4 runs (spin-polarised, cell with vacuum): from 2.6 min (56 atoms, 4 k-points, 6 steps) to 5.6 min (112 atoms, 2 k-points, 6 steps) on 16 vCPUs, summing to 17 min.", "r²SCAN single point with band energies, 3 runs (spin-polarised): from 59 s (56 atoms, 8 k-points, bands at 1 k-point) to 16 min (168 atoms, 4 k-points, bands at 14 k-points, cell with vacuum) on 16 vCPUs, summing to 29 min.", "HSE06 single point with band energies (56 atoms, 4 k-points, bands at 1 k-point, spin-polarised): 1.9 min on 32 vCPUs (AMD EPYC).", "HSE06 single point, 2 runs (spin-polarised, cell with vacuum): 6.5 min (112 atoms, 1 k-point) and 11 min (56 atoms, 4 k-points) on 16 vCPUs (Intel Xeon).", "Together these used 164 vCPU-hours.", "These runs were for 10 cuts of its faces together."]}}